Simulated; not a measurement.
{"property": "local vibrational modes of a defect", "host": "polar orthorhombic HfO₂", "formula": "HfO2", "defect": "Si on a site of Hf paired with an interstitial O", "symbol": "Si_Hf–O_i", "charge": "-2", "space_group_of_the_host": "Pca2_1", "series": ["Local modes of an interstitial O paired with another defect, in polar orthorhombic HfO₂", "Local modes of Si_Hf–O_i in polar orthorhombic HfO₂, by charge", "Local modes of Si_Hf–O_i(-2) across hosts"], "method": "Every value is calculated by DFT, and not measured, in the plane-wave PAW program VASP 6.6.1, and is in the meta-GGA r²SCAN unless it's under another method's name. The cell has 96 sites, on the lattice of r²SCAN in our DFT code, with one mean-value k-point, a cutoff of 500 eV and the PAW files Hf_sv_GW, O_GW_new and Si. Its charge has a uniform background, and its forces no correction for that. Each run began with a rough one in PBEsol, from neutral atoms, whose mismatch in charge can set off a BRMIX warning there. The form and spin that it starts from were the lowest at this charge in HSE06, in a search of many sites, shapes and spins in our DFT code, on an earlier build, in which this charge is stable for some Fermi levels. That leaves out states whose carrier spreads into the host's bands. Such a search misses a lower form in about 4% of cases. r²SCAN relaxed that start, and moved each light atom (Si#2 and O#1) by ±0.02 Å along three axes. The other force constants began as the perfect supercell's in r²SCAN, with guessed springs for new bonds. Those that a local mode needs were then calculated, by further moves along it, until at least 95% of it lay along calculated moves. That analysis is by our own code. To compare methods, the screened hybrid HSE06 and the GGAs PBEsol and RPBE were each set to relax the defect in that cell, and to move it there along the highest of those modes, up to three (only the highest of a degenerate set), allowing for a small change in their shape. All keep that one lattice. Each method's own would change its values. There is no dispersion term, spin–orbit coupling, temperature or zero-point expansion of the lattice.", "lab_check": "For modes of heavier atoms, r²SCAN passed a check against 45 measured lines in semiconductors, with none in an oxide. It found no mode for one. Its harmonic values of the rest were 2.0% off on average and 9% at worst, and its changes between defects in one host were 8% off, with the right sign in 269 of the 270 that were over 3%. HSE06 was about 2% off, and PBEsol and RPBE 3 to 4% too low. Over both H and heavier atoms, 45 isotope shifts were 4.6% off. Most of the measured lines were read in abstracts, reviews and tables, and no mode in a gap of the host's bands was among them.", "known_error": "In 95 defects in oxides, nitrides and other crystals with wide gaps, a cell of about twice this size changed local modes by 0.5% on average and 2.6% at most, but for one that relaxed otherwise. A 2×2×2 k-mesh changed those of about 120 defects by 0.2% on average and 3% at most. Harder PAW files at 950 eV changed 115 defects' modes by 0.5% on average and 7% at most. Moving every atom changed three defects' by at most 0.2%. A mode near a band's edge can count as local in one cell and not in another, and one can be missed if it's weakly localised, above all in a gap, or if it lies mostly on a displaced neighbour. Under 1,000 cm⁻¹ HSE06's values, which come from its forces, are now and then rough. ", "definitions": "A local mode here lies outside the perfect crystal's phonon bands (over 1% above their top, or in a gap and 2.5% clear of them), and has at least 30% of its kinetic energy on the light atoms and their neighbours. The defect's other atoms may have modes of their own, which are given apart, and only where they were calculated and lie over 2% above the bands. The point group is that of the atoms within about 3 Å of the defect, to 0.05 Å. Modes that it makes degenerate are given as one, at their mean, since the cell's shape and its k-points can split them, and can lower the point group too. Wavenumbers are harmonic unless they're called anharmonic, and are for each element's commonest isotope. Whether a mode shows in infrared absorption or Raman scattering isn't calculated. A light atom's force constants and own wavenumbers are with every other atom held, along its three principal axes, and aren't lines of a spectrum. Its quartiles are those of the wavenumbers among which its kinetic energy along that axis is shared once all atoms move. Inside the host's bands these are rough, since they rest mostly on the perfect crystal's force constants, and are no sharp lines. A small v is a vacancy.", "structure_in_r²SCAN": {"shape": "One O lies between the sites, with 3 Hf at 2.00 to 2.22 Å and 4 O at 2.36 to 2.53 Å. One O lies between the sites, with 1 Si at 1.66 Å, 2 Hf at 2.18 to 2.22 Å and 6 O at 2.42 to 2.61 Å. One O lies between the sites, with 3 Hf at 2.01 to 2.22 Å and 4 O at 2.38 to 2.55 Å. One Si lies on a 7-fold site of Hf, with 4 O at 1.66 to 1.70 Å. A 3-fold site of O is empty, 1.11 Å from the O, 1.46 Å from the O and 3.87 Å from the O. A 3-fold site of O is empty, 3.66 Å from the O, 1.40 Å from the O and 1.10 Å from the O. The two empty sites are 2.81 Å apart.", "point_group": "C1", "atoms_Å": {"O#1": "0.000 0.000 0.000", "Si#2": "1.299 -0.745 -0.718", "O#3": "2.115 0.570 -1.363", "O#4": "0.558 -1.743 -1.862", "O#5": "2.337 -1.632 0.294", "Hf#6": "-1.191 1.724 -0.608", "Hf#7": "-0.886 -0.808 1.873", "O#8": "0.969 -0.055 2.216", "O#9": "-0.398 0.879 -2.240", "O#10": "-1.876 0.906 1.298", "O#11": "-0.082 -2.392 0.734", "O#12": "0.774 0.183 -4.183"}, "largest_force_left_eV/Å": 0.01}, "electrons_in_r²SCAN": {"net_spin_μB": 0, "least_gap_within_one_spin_at_the_k_point_eV": 4.49, "energies_of_other_net_spins_above_it_unrelaxed_eV": {"2 μB": 4.68}}, "top_of_the_host's_phonon_bands_in_r²SCAN": "786 cm⁻¹, from the force constants of a perfect cell of 144 sites. Those lack the long-range field of the longest longitudinal optical waves, which may lie higher, or in a gap. Without that field a gap among the optical bands can also close, and a mode in it then isn't listed.", "local_modes": [{"r²SCAN_wavenumber_cm⁻¹": 858, "degeneracy": 1, "lies": "9% above the host's phonon bands", "motion": "It mainly stretches Si#2–O#1.", "shares_of_its_kinetic_energy": {"O#1": 0.53, "Si#2": 0.22, "O#9": 0.07, "O#10": 0.05, "O#3": 0.02}, "moves_for_a_longest_of_1": {"O#1": "-0.74 0.48 0.47", "Si#2": "0.35 -0.30 -0.14", "O#3": "0.09 0.16 -0.08", "O#5": "-0.08 0.05 -0.03", "O#8": "-0.11 -0.02 -0.04", "O#9": "-0.08 0.22 0.27", "O#10": "0.24 -0.14 -0.12", "O#11": "-0.06 0.02 0.05", "O#12": "0.06 -0.06 -0.13"}, "changes_of_bonds_with_those_moves": {"O#1–Si#2": 1.47, "Si#2–O#3": 0.21, "Si#2–O#5": -0.38, "O#1–Hf#6": -0.66, "O#1–Hf#7": -0.51, "O#1–O#8": -0.2, "O#1–O#10": -1.29, "O#1–O#11": 0.3, "O#1–O#3": 0.9, "O#1–O#4": 0.84}, "isotopes_in_r²SCAN": [{"change": "³⁰Si in place of ²⁸Si at Si#2", "wavenumber_cm⁻¹": 852, "shift_cm⁻¹": -5.9}, {"change": "¹⁸O in place of ¹⁶O at O#1", "wavenumber_cm⁻¹": 839, "shift_cm⁻¹": -19.6}], "by_method_cm⁻¹": {"r²SCAN": 858, "HSE06": 866, "PBEsol": 828, "RPBE": 834}, "methods'_range_as_%_of_their_mean": 4.5}, {"r²SCAN_wavenumber_cm⁻¹": 833, "degeneracy": 1, "lies": "6% above the host's phonon bands, but so near them that the longest longitudinal optical waves, which the cell lacks, may reach it", "motion": "It's mostly a motion of other atoms, with under a tenth of its kinetic energy on Si#2 and O#1.", "shares_of_its_kinetic_energy": {"O#12": 0.36, "O#9": 0.31, "O#3": 0.06, "Si#2": 0.04, "O#1": 0.03}, "moves_for_a_longest_of_1": {"O#1": "-0.17 0.03 0.20", "Si#2": "0.08 -0.19 0.15", "O#3": "0.17 0.28 -0.22", "O#4": "-0.10 0.00 -0.14", "O#5": "-0.09 0.08 -0.07", "O#8": "-0.05 -0.01 -0.01", "O#9": "0.15 -0.49 -0.77", "O#10": "0.06 -0.10 0.02", "O#11": "-0.09 0.00 -0.04", "O#12": "-0.22 0.56 0.80"}, "changes_of_bonds_with_those_moves": {"O#1–Si#2": 0.32, "Si#2–O#3": 0.56, "Si#2–O#4": 0.15, "Si#2–O#5": -0.38, "O#1–Hf#7": -0.23, "O#1–O#8": -0.14, "O#1–O#9": 0.65, "O#1–O#10": -0.32, "O#1–O#3": 0.56, "O#1–O#4": 0.28}, "isotopes_in_r²SCAN": [{"change": "³⁰Si in place of ²⁸Si at Si#2", "wavenumber_cm⁻¹": 832, "shift_cm⁻¹": -1.1}, {"change": "¹⁸O in place of ¹⁶O at O#1", "wavenumber_cm⁻¹": 830, "shift_cm⁻¹": -2.5}], "by_method_cm⁻¹": {"r²SCAN": 833, "HSE06": 831, "PBEsol": 809, "RPBE": 819}, "methods'_range_as_%_of_their_mean": 2.9}, {"r²SCAN_wavenumber_cm⁻¹": 824, "degeneracy": 1, "lies": "5% above the host's phonon bands, but so near them that the longest longitudinal optical waves, which the cell lacks, may reach it", "shares_of_its_kinetic_energy": {"Si#2": 0.23, "O#3": 0.18, "O#4": 0.14, "O#9": 0.08, "O#12": 0.04, "O#1": 0.03}, "moves_for_a_longest_of_1": {"O#1": "0.30 -0.09 -0.29", "Si#2": "-0.61 -0.61 -0.06", "O#3": "0.52 0.77 -0.37", "O#4": "0.35 0.50 0.63", "O#5": "0.07 0.03 0.05", "O#8": "0.21 0.15 0.07", "O#9": "0.17 0.51 0.41", "O#10": "-0.16 0.19 -0.01", "O#11": "0.12 -0.01 0.12", "O#12": "0.21 0.39 0.19"}, "changes_of_bonds_with_those_moves": {"O#1–Si#2": -0.58, "Si#2–O#3": 1.75, "Si#2–O#4": -1.54, "Si#2–O#5": 0.14, "O#1–Hf#6": 0.14, "O#1–Hf#7": 0.34, "O#1–O#8": 0.3, "O#1–O#9": -0.41, "O#1–O#10": 0.6, "O#1–O#3": 0.41, "O#1–O#4": -1.04}, "isotopes_in_r²SCAN": [{"change": "³⁰Si in place of ²⁸Si at Si#2", "wavenumber_cm⁻¹": 818, "shift_cm⁻¹": -5.9}, {"change": "¹⁸O in place of ¹⁶O at O#1", "wavenumber_cm⁻¹": 820, "shift_cm⁻¹": -3.6}], "by_method_cm⁻¹": {"r²SCAN": 824, "HSE06": 834, "PBEsol": 796, "RPBE": 802}, "methods'_range_as_%_of_their_mean": 4.6}], "modes_above_the_bands_on_the_defect's_other_atoms": [{"r²SCAN_wavenumber_cm⁻¹": 809, "atom_with_the_largest_share": "O (11%), 2.6 Å from the nearest light atom, with Hf at 2.00 Å, Hf at 2.01 Å, Hf at 2.13 Å, O at 2.46 Å and O at 2.49 Å"}], "light_atoms_in_r²SCAN": [{"atom": "Si#2", "neighbours_Å": {"O#1": 1.661, "O#3": 1.677, "O#4": 1.689, "O#5": 1.699}, "principal_axes": [{"axis": "0.22 -0.97 -0.13", "force_constant_eV/Å²": 35.3, "own_wavenumber_cm⁻¹": 586, "quartiles_cm⁻¹": [330, 530, 770]}, {"axis": "0.93 0.17 0.32", "force_constant_eV/Å²": 34.9, "own_wavenumber_cm⁻¹": 582, "quartiles_cm⁻¹": [300, 560, 780]}, {"axis": "-0.29 -0.19 0.94", "force_constant_eV/Å²": 30.3, "own_wavenumber_cm⁻¹": 542, "quartiles_cm⁻¹": [300, 430, 730]}]}, {"atom": "O#1", "neighbours_Å": {"Si#2": 1.661, "Hf#6": 2.182, "Hf#7": 2.223, "O#8": 2.419, "O#9": 2.439, "O#10": 2.455, "O#11": 2.503, "O#3": 2.579, "O#4": 2.611}, "principal_axes": [{"axis": "-0.72 0.46 0.51", "force_constant_eV/Å²": 31.8, "own_wavenumber_cm⁻¹": 735, "quartiles_cm⁻¹": [550, 860, 860]}, {"axis": "0.18 -0.60 0.78", "force_constant_eV/Å²": 18.6, "own_wavenumber_cm⁻¹": 562, "quartiles_cm⁻¹": [400, 610, 630]}, {"axis": "0.67 0.66 0.35", "force_constant_eV/Å²": 7.12, "own_wavenumber_cm⁻¹": 348, "quartiles_cm⁻¹": [180, 210, 470]}]}], "bonds_by_method_Å": {"mean from Si#2 to O#1, O#3, O#4 and O#5": {"r²SCAN": 1.682, "HSE06": 1.676, "PBEsol": 1.696, "RPBE": 1.7}, "O#1–Si#2": {"r²SCAN": 1.661, "HSE06": 1.658, "PBEsol": 1.675, "RPBE": 1.676}}, "host_crystal": {"primitive_cell_Å": ["0.0000 5.0301 0.0000", "0.0000 0.0000 5.0588", "5.2461 0.0000 0.0000"], "supercell_matrices": {"96 sites": [[0, 0, 2], [1, 2, 0], [-2, 0, 1]]}}, "run_times": ["r²SCAN relaxation, force constants and local modes, in VASP, in the small cell (97 atoms): 7,948 s on 32 vCPUs (AMD EPYC).", "HSE06 relaxation and displacements, in VASP, in the small cell (97 atoms): 11,462 s on 32 vCPUs (AMD EPYC).", "PBEsol relaxation and displacements, in VASP, in the small cell (97 atoms): 2,270 s on 16 vCPUs (AMD EPYC).", "RPBE relaxation and displacements, in VASP, in the small cell (97 atoms): 3,030 s on 16 vCPUs (AMD EPYC).", "r²SCAN single point at another spin, in VASP, in the small cell (97 atoms): 225 s on 32 vCPUs (Intel Xeon)."]}